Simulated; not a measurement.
{"material": "P4₁2₁2 SiO₂(101) on P6₃/mmc BN(0001)", "family": "junctions of semiconductors and insulators", "design": {"substrate": "BN", "film": "SiO2 P4_12_12", "fit": 1}, "method": "One abrupt interface between two stoichiometric slabs in vacuum, at 0 K, with the film strained to the substrate. Indices are on the axes of each space group's standard setting. Each crystal was relaxed beforehand in r²SCAN+rVV10 in VASP. The learned potential PET-MAD ranked its faces and endings, and with D3 chose the arrangement, and but for magnetic metals and some other magnets set the film's thinning and inner displacements and each slab's far face, which DFT holds as they are. r²SCAN+rVV10 in our DFT code (PAW, 480 eV, dipole correction) relaxed up to 6 Å on each side of the interface, and the same atoms of each slab alone, for up to three pairs of endings. The values are those of the pair with the highest work of separation less the cost of its two cuts, which is the potential's less what the bare slabs gain in DFT. Band edges are those of the unstrained bulk crystals in HSE06, plus any spin–orbit shift from r²SCAN in VASP, lined up by the atoms' potentials in each slab's middle, and followed to the interface along any field there.", "check_against_measurements": {"summary": "The valence offsets were compared with published measurements on 103 pairs, whatever face was measured, and the conduction offsets on 40, many of them derived from measured gaps. They were 0.91 and 0.93 eV off (root mean square). Half of the valence offsets were within 0.38 eV, but 19 missed by over 1 eV, and the worst by 3.9 eV. Sorted afterwards, those with a face that is said to be made neutral by a partly filled plane, or with a warning of a field, did no better than predicting no change, and those with a gap of over 6 eV were about 1.2 eV off. The work and the dipole are unchecked. About a fifth of the library was added after this comparison: most of its magnets, ordered alloys and semimetals, every crystal of over 24 atoms, and those with Pr, Nd or a noble gas.", "properties": {"valence offset": {"bar": "missed, with a mean error in a change of 0.92 eV, against a bar of 0.35 and 1.76 for predicting no change", "least_change_taken_as_resolved": "0.95 eV"}, "conduction offset": {"bar": "missed, with a mean error in a change of 0.70 eV, against a bar of 0.35 and 1.42 for predicting no change", "least_change_taken_as_resolved": "0.95 eV"}}}, "warnings": ["Nothing tests how far the two crystals would react in time, or whether this interface could be grown. Other faces, endings or oxygen contents can give very different values."], "caution": "Some of these results are doubtful; see the notes after them.", "substrate": {"formula": "BN", "space_group": "P6_3/mmc", "lattice_lengths_A": [2.502, 2.502, 6.471], "face": "(0001)", "cells_in_the_ending": 1, "outer_planes_before_relaxing": "BN, BN at 3.2 Å", "on_the_relaxed_bare_face": "each element's outermost atom lies at a depth of 0.0 Å for B and 0.0 Å for N", "hse06_gap_eV": 5.52, "r2scan_rvv10_gap_without_spin_orbit_coupling_eV": 4.72, "spin_orbit_coupling_included": false, "bare_ionisation_energy_eV": 6.59, "bare_electron_affinity_eV": 1.07}, "film": {"formula": "SiO2", "space_group": "P4_12_12", "lattice_lengths_A": [4.954, 4.954, 6.855], "face": "(101)", "cells_in_the_ending": 1, "outer_planes_before_relaxing": "O, SiO at 1.5 Å, SiO₂ at 2.0 Å, SiO₂ at 2.5 Å", "on_the_relaxed_bare_face": "each element's outermost atom lies at a depth of 0.0 Å for O and 1.2 Å for Si", "note": "The lattice lengths are the unstrained crystal's, and the bare levels the strained film's.", "hse06_gap_eV": 7.56, "r2scan_rvv10_gap_without_spin_orbit_coupling_eV": 6.27, "spin_orbit_coupling_included": false, "bare_ionisation_energy_eV": 11.62, "bare_electron_affinity_eV": 4.06}, "fit": "1 cell of SiO₂(101) on 8 of BN(0001), with [010] along [11-20], in 43.4 Å² and 156 atoms; the film is strained by +2.5% and +1.0% in the plane and +0.3% along its normal", "values": {"valence_offset_eV": -2.64, "conduction_offset_eV": -0.61, "work_of_separation_J_per_m2": 0.93, "shortest_distance_across_A": 1.49, "interface_dipole_eV": 2.39, "alignment": "staggered (type II), with the lower conduction edge in SiO₂ and the higher valence edge in BN"}, "standard_errors": {}, "definitions": {"valence_offset_eV": "The film's valence edge less the substrate's.", "conduction_offset_eV": "The film's conduction edge less the substrate's.", "work_of_separation_J_per_m2": "The energy to part the interface into two relaxed slabs, with the film still strained.", "shortest_distance_across_A": "The shortest distance between an atom of the substrate and one of the film.", "interface_dipole_eV": "How far joining raises the film's levels against the substrate's, from where a common vacuum level puts them."}, "search": ["the learned potential PET-MAD, with D3's dispersion, relaxed 32 placings, and has a work of separation of 1.02 J/m² for this one", "BN ends, before relaxing and in one cell of its face, in BN, BN at 3.2 Å", "SiO₂ ends, before relaxing and in one cell of its face, in O, SiO at 1.5 Å, SiO₂ at 2.0 Å, SiO₂ at 2.5 Å", "SiO₂ is chiral, and the search may have laid it in either hand"], "other_endings": [], "bonding": "shortest distance across 1.49 Å (O–B, the film's atom first); contacts within 1.17 times their covalent radii and 0.7 Å of both atoms' shortest: O–B 2.3 per nm² at 1.49 Å, Si–N 2.3 per nm² at 1.90 Å", "structure": {"cell_A": [[5.005, 0.0, 0.0], [0.0, 8.668, 0.0], [0.0, 0.0, 51.2]], "symbols": "B N B N B N B N B N B N B N B N B N B N B N B N B N B N B N B N B N B N B N B N B N B N B N B N B N B N B N B N B N B N B N B N B N B N B N B N B N B N B N B N B N B N B N B N B N B N B N B N O Si O O Si O O Si O O Si O O Si O O Si O O Si O O Si O O Si O O Si O O Si O O Si O O Si O O Si O O Si O O Si O O Si O O Si O O Si O O Si O", "substrate_atoms": 96, "positions_from_the_learned_potential_A": [[0.02, 1.44, 6.53], [1.27, 0.72, 6.53], [1.24, 0.71, 9.85], [4.99, 1.44, 9.85], [0.0, 1.44, 13.22], [1.25, 0.72, 13.22], [1.25, 0.72, 16.46], [0.0, 1.44, 16.46], [0.03, 1.47, 19.82], [1.28, 0.75, 19.82], [1.3, 0.8, 23.28], [0.05, 1.51, 23.18], [2.52, 1.44, 6.53], [3.77, 0.72, 6.53], [3.74, 0.71, 9.85], [2.49, 1.44, 9.85], [2.5, 1.44, 13.22], [3.75, 0.72, 13.22], [3.75, 0.72, 16.46], [2.5, 1.44, 16.46], [2.53, 1.47, 19.82], [3.78, 0.75, 19.82], [3.8, 0.84, 23.39], [2.56, 1.51, 23.18], [1.27, 3.61, 6.53], [2.52, 2.89, 6.53], [2.49, 2.88, 9.85], [1.24, 3.6, 9.85], [1.25, 3.61, 13.22], [2.5, 2.89, 13.22], [2.5, 2.89, 16.46], [1.25, 3.61, 16.46], [1.28, 3.64, 19.82], [2.53, 2.91, 19.81], [2.55, 2.98, 23.03], [1.3, 3.67, 22.94], [0.02, 5.78, 6.53], [1.27, 5.06, 6.53], [1.24, 5.05, 9.85], [4.99, 5.77, 9.85], [0.0, 5.78, 13.22], [1.25, 5.06, 13.22], [1.25, 5.06, 16.46], [0.0, 5.78, 16.46], [0.03, 5.8, 19.82], [1.28, 5.08, 19.8], [1.3, 5.12, 23.45], [0.02, 5.91, 23.11], [3.77, 3.61, 6.53], [0.02, 2.89, 6.53], [5.0, 2.88, 9.85], [3.74, 3.6, 9.85], [3.75, 3.61, 13.22], [5.0, 2.89, 13.22], [5.0, 2.89, 16.46], [3.75, 3.61, 16.46], [3.78, 3.64, 19.81], [0.03, 2.91, 19.81], [0.06, 2.98, 23.03], [3.8, 3.71, 23.04], [2.52, 5.78, 6.53], [3.77, 5.06, 6.53], [3.74, 5.05, 9.85], [2.49, 5.77, 9.85], [2.5, 5.78, 13.22], [3.75, 5.06, 13.22], [3.75, 5.06, 16.46], [2.5, 5.78, 16.46], [2.53, 5.8, 19.83], [3.78, 5.08, 19.81], [3.8, 5.17, 23.09], [2.58, 5.9, 23.15], [1.27, 7.95, 6.53], [2.52, 7.22, 6.53], [2.49, 7.21, 9.85], [1.24, 7.94, 9.85], [1.25, 7.95, 13.22], [2.5, 7.22, 13.22], [2.5, 7.22, 16.46], [1.25, 7.95, 16.46], [1.28, 7.97, 19.83], [2.53, 7.25, 19.82], [2.53, 7.28, 23.45], [1.3, 8.03, 23.44], [3.77, 7.95, 6.53], [0.02, 7.22, 6.53], [5.0, 7.21, 9.85], [3.74, 7.94, 9.85], [3.75, 7.95, 13.22], [5.0, 7.22, 13.22], [5.0, 7.22, 16.46], [3.75, 7.95, 16.46], [3.78, 7.97, 19.82], [0.03, 7.25, 19.82], [0.07, 7.28, 23.43], [3.8, 8.04, 23.91], [3.73, 1.7, 44.67], [4.12, 2.43, 43.38], [3.98, 4.12, 43.35], [0.67, 2.27, 42.85], [1.15, 7.07, 42.48], [4.65, 6.63, 42.55], [2.18, 5.9, 42.61], [3.68, 5.28, 42.33], [3.21, 1.97, 42.05], [1.59, 8.52, 42.2], [1.69, 1.52, 41.9], [3.77, 4.87, 40.79], [1.25, 1.67, 40.36], [3.96, 5.31, 39.24], [3.65, 6.9, 39.21], [0.48, 5.01, 38.82], [0.96, 1.27, 38.84], [4.44, 0.73, 38.73], [1.94, 0.07, 38.38], [3.46, 8.2, 38.26], [2.98, 4.45, 38.28], [1.14, 2.58, 37.91], [1.46, 4.17, 37.85], [3.76, 7.76, 36.74], [1.25, 4.68, 36.34], [3.96, 8.28, 35.22], [3.65, 1.2, 35.16], [0.48, 7.99, 34.79], [0.96, 4.24, 34.82], [4.44, 3.7, 34.7], [1.94, 3.05, 34.35], [3.46, 2.51, 34.23], [2.98, 7.43, 34.26], [1.14, 5.55, 33.89], [1.46, 7.14, 33.83], [3.76, 2.07, 32.71], [1.25, 7.65, 32.31], [3.96, 2.58, 31.2], [3.65, 4.17, 31.14], [0.48, 2.29, 30.77], [0.96, 7.21, 30.79], [4.44, 6.67, 30.67], [1.94, 6.02, 30.32], [3.46, 5.48, 30.21], [2.98, 1.73, 30.23], [1.13, 8.51, 29.87], [1.46, 1.42, 29.8], [3.73, 5.22, 28.66], [1.31, 1.7, 28.21], [4.32, 5.23, 27.17], [4.19, 6.7, 26.44], [0.82, 4.65, 27.32], [1.32, 1.21, 26.68], [4.92, 0.57, 26.2], [2.41, 0.05, 26.31], [3.83, 8.14, 25.83], [3.36, 4.24, 26.34], [1.55, 2.53, 25.8], [1.76, 4.12, 26.1], [1.23, 5.04, 24.93]], "relaxed_positions_A": [[0.02, 1.44, 6.53], [1.27, 0.72, 6.53], [1.24, 0.71, 9.85], [4.99, 1.44, 9.85], [0.0, 1.44, 13.22], [1.25, 0.72, 13.22], [1.25, 0.72, 16.46], [0.0, 1.44, 16.46], [0.03, 1.49, 19.79], [1.28, 0.76, 19.81], [1.31, 0.8, 23.25], [0.05, 1.51, 23.14], [2.52, 1.44, 6.53], [3.77, 0.72, 6.53], [3.74, 0.71, 9.85], [2.49, 1.44, 9.85], [2.5, 1.44, 13.22], [3.75, 0.72, 13.22], [3.75, 0.72, 16.46], [2.5, 1.44, 16.46], [2.53, 1.49, 19.79], [3.78, 0.76, 19.8], [3.81, 0.85, 23.34], [2.56, 1.5, 23.13], [1.27, 3.61, 6.53], [2.52, 2.89, 6.53], [2.49, 2.88, 9.85], [1.24, 3.6, 9.85], [1.25, 3.61, 13.22], [2.5, 2.89, 13.22], [2.5, 2.89, 16.46], [1.25, 3.61, 16.46], [1.28, 3.65, 19.79], [2.53, 2.93, 19.78], [2.55, 2.98, 22.96], [1.31, 3.67, 22.89], [0.02, 5.78, 6.53], [1.27, 5.06, 6.53], [1.24, 5.05, 9.85], [4.99, 5.77, 9.85], [0.0, 5.78, 13.22], [1.25, 5.06, 13.22], [1.25, 5.06, 16.46], [0.0, 5.78, 16.46], [0.03, 5.82, 19.8], [1.28, 5.1, 19.78], [1.3, 5.12, 23.39], [0.03, 5.91, 23.06], [3.77, 3.61, 6.53], [0.02, 2.89, 6.53], [5.0, 2.88, 9.85], [3.74, 3.6, 9.85], [3.75, 3.61, 13.22], [5.0, 2.89, 13.22], [5.0, 2.89, 16.46], [3.75, 3.61, 16.46], [3.78, 3.65, 19.78], [0.03, 2.93, 19.78], [0.06, 2.98, 22.98], [3.81, 3.7, 22.98], [2.52, 5.78, 6.53], [3.77, 5.06, 6.53], [3.74, 5.05, 9.85], [2.49, 5.77, 9.85], [2.5, 5.78, 13.22], [3.75, 5.06, 13.22], [3.75, 5.06, 16.46], [2.5, 5.78, 16.46], [2.53, 5.82, 19.8], [3.78, 5.1, 19.79], [3.81, 5.17, 23.03], [2.58, 5.91, 23.09], [1.27, 7.95, 6.53], [2.52, 7.22, 6.53], [2.49, 7.21, 9.85], [1.24, 7.94, 9.85], [1.25, 7.95, 13.22], [2.5, 7.22, 13.22], [2.5, 7.22, 16.46], [1.25, 7.95, 16.46], [1.28, 7.98, 19.8], [2.53, 7.26, 19.81], [2.53, 7.27, 23.4], [1.3, 8.03, 23.42], [3.77, 7.95, 6.53], [0.02, 7.22, 6.53], [5.0, 7.21, 9.85], [3.74, 7.94, 9.85], [3.75, 7.95, 13.22], [5.0, 7.22, 13.22], [5.0, 7.22, 16.46], [3.75, 7.95, 16.46], [3.78, 7.98, 19.8], [0.03, 7.26, 19.81], [0.08, 7.27, 23.39], [3.81, 8.04, 23.86], [3.73, 1.68, 44.61], [4.12, 2.41, 43.32], [3.98, 4.1, 43.29], [0.68, 2.25, 42.8], [1.15, 7.04, 42.43], [4.65, 6.6, 42.49], [2.18, 5.88, 42.56], [3.69, 5.25, 42.28], [3.21, 1.94, 41.99], [1.59, 8.49, 42.14], [1.69, 1.5, 41.85], [3.77, 4.84, 40.73], [1.25, 1.65, 40.31], [3.96, 5.28, 39.18], [3.65, 6.87, 39.15], [0.48, 4.99, 38.77], [0.96, 1.24, 38.79], [4.45, 0.7, 38.67], [1.94, 0.05, 38.32], [3.46, 8.18, 38.21], [2.99, 4.43, 38.23], [1.15, 2.55, 37.86], [1.46, 4.14, 37.8], [3.76, 7.74, 36.68], [1.26, 4.65, 36.28], [3.96, 8.25, 35.17], [3.65, 1.17, 35.11], [0.48, 7.96, 34.74], [0.96, 4.22, 34.76], [4.45, 3.68, 34.64], [1.94, 3.02, 34.3], [3.46, 2.48, 34.18], [2.99, 7.4, 34.2], [1.15, 5.53, 33.83], [1.46, 7.12, 33.77], [3.76, 2.05, 32.66], [1.26, 7.63, 32.26], [3.96, 2.56, 31.14], [3.65, 4.15, 31.08], [0.48, 2.27, 30.71], [0.96, 7.19, 30.73], [4.45, 6.65, 30.62], [1.94, 6.0, 30.27], [3.46, 5.46, 30.15], [2.99, 1.71, 30.17], [1.14, 8.49, 29.82], [1.46, 1.4, 29.74], [3.74, 5.2, 28.6], [1.3, 1.68, 28.15], [4.32, 5.2, 27.11], [4.17, 6.68, 26.4], [0.82, 4.64, 27.27], [1.32, 1.19, 26.61], [4.93, 0.53, 26.17], [2.43, 0.04, 26.27], [3.83, 8.11, 25.76], [3.35, 4.2, 26.31], [1.52, 2.52, 25.75], [1.75, 4.11, 26.03], [1.25, 5.05, 24.88]], "largest_force_eV_per_A": 0.034}, "notes_on_the_results": {"warnings": ["Alone, the slab of SiO₂ has states deep in its gap, as a face that isn't fully reconstructed does. Its bare levels, the dipole and the work may therefore be far from a real surface's, and so may the line-up where the crystals hardly bond."]}, "run_times": ["structure search with the learned potential PET-MAD and D3 (156 atoms): 673 s on 16 vCPUs (AMD EPYC).", "r²SCAN+rVV10 potentials and edges of a bulk crystal in our DFT code, 2 runs (4 to 12 atoms): 3 to 4 s each on 16 vCPUs (AMD EPYC).", "HSE06 band edges of a bulk crystal in our DFT code, 2 runs (4 to 12 atoms): 4 to 8 s each on 16 vCPUs (AMD EPYC).", "r²SCAN+rVV10 relaxation of a slab in our DFT code, 3 runs (60 to 156 atoms): 25 to 195 s each on 16 vCPUs (AMD EPYC, Intel Xeon).", "r²SCAN+rVV10 single point of a slab in our DFT code, 3 runs (60 to 156 atoms): 30 to 112 s each on 16 vCPUs (AMD EPYC, Intel Xeon)."]}